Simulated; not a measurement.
{"series": "Core-level shifts of Si in α-Al₂O₃", "what_changes": "its site, its partner and the charge", "about": "These values are gathered from the members' own records, and the series may have further members that aren't given here. A pair of members is compared in the methods that have both. The methods disagree on it if two put it in opposite orders, each by more than any stated margin, and it's otherwise too close to tell if one is within that margin. Signs are counted likewise. A percentage is null where the mean size is within the margin. Agreement between methods doesn't show that they're right.", "quantities": [{"quantity": "its Si 2p shift, against the line of Si_Al(+1) in the same crystal, in eV", "methods_and_checks": ["Each is a ΔSCF shift in VASP, with a whole core hole, on r²SCAN's structure in a cell of 190 sites, and is positive for a higher binding energy. A small v is a vacancy. This method missed its lab check: r²SCAN's shifts of hosts' atoms were a mean 56% off those measured for the same bonds at surfaces, at interfaces and in films, mostly too large at charged defects and too small at neutral ones, and its shifts of guests were 89% off. That of Si–H in silicon had the wrong sign, and no metal's line was checked. In our tests on a few gas molecules, the frozen core of this PAW file for Si made Si 2p shifts about 10% larger than all-electron ΔSCF's in PySCF with bonds to F or Cl, and about 20% with bonds to O."], "members": [{"member": "C_Al–Si_Al(+2)", "note": "The Si has 6 O at 1.78 to 1.86 Å.", "r²SCAN": -0.28, "HSE06": -0.28, "PBEsol": -0.25}, {"member": "C_Al–Si_Al(0)", "note": "The Si has 6 O at 1.76 to 1.87 Å.", "r²SCAN": -0.94, "HSE06": -0.94, "PBEsol": -0.91}, {"member": "C_O–Si_Al(-1)", "note": "The Si has 1 C at 1.72 Å and 5 O at 1.80 to 2.06 Å.", "r²SCAN": -2.5, "HSE06": -2.39, "PBEsol": -2.35}, {"member": "C_O–Si_Al(-3)", "note": "The Si has 1 C at 1.70 Å and 2 O at 1.80 Å.", "r²SCAN": -6.41, "HSE06": -6.28, "PBEsol": -5.94}, {"member": "Ca_Al–Si_Al(-2)", "note": "The Si has 3 O at 1.67 to 1.74 Å.", "r²SCAN": -3.9, "HSE06": -3.81, "PBEsol": -3.6}, {"member": "Ca_Al–Si_Al(0)", "note": "The Si has 6 O at 1.81 to 1.83 Å.", "r²SCAN": -0.59, "HSE06": -0.58, "PBEsol": -0.57}, {"member": "Cl_O–Si_Al(0)", "note": "The Si has 3 O at 1.71 to 1.74 Å.", "r²SCAN": -3.14, "HSE06": -3.05, "PBEsol": -2.85}, {"member": "Ga_Al–Si_Al(+1)", "note": "The Si has 6 O at 1.75 to 1.88 Å.", "r²SCAN": -0.06, "HSE06": -0.06, "PBEsol": -0.06}, {"member": "Ga_Al–Si_Al(-1)", "note": "The Si has 6 O at 1.79 to 1.86 Å.", "r²SCAN": -1.1, "HSE06": -1.08, "PBEsol": -1.07}, {"member": "Ge_Al–Si_Al(-2)", "note": "The Si has 3 O at 1.63 Å and 1 Ge at 2.21 Å.", "r²SCAN": -3.42, "HSE06": -3.37, "PBEsol": -3.21}, {"member": "Ge_Al–Si_Al(0)", "note": "The Si has 6 O at 1.82 Å.", "r²SCAN": -0.64, "HSE06": -0.63, "PBEsol": -0.61}, {"member": "Hf_Al–Si_Al(-2)", "note": "The Si has 3 O at 1.94 Å and 1 Al at 2.37 Å.", "r²SCAN": -5.94, "HSE06": -5.77, "PBEsol": -5.45}, {"member": "Hf_Al–Si_Al(0)", "note": "The Si has 3 O at 1.72 Å.", "r²SCAN": -3.07, "HSE06": -3.0, "PBEsol": -2.81}, {"member": "La_Al–Si_Al(+1)", "note": "The Si has 6 O at 1.81 to 1.84 Å.", "r²SCAN": -0.27, "HSE06": -0.26, "PBEsol": -0.25}, {"member": "La_Al–Si_Al(-1)", "note": "The Si has 3 O at 1.69 to 1.72 Å.", "r²SCAN": -3.63, "HSE06": -3.55, "PBEsol": -3.33}, {"member": "Mg_Al–Si_Al(0)", "note": "The Si has 6 O at 1.80 to 1.84 Å.", "r²SCAN": -0.52, "HSE06": -0.51, "PBEsol": -0.5}, {"member": "N_O–Si_Al(-2)", "note": "The Si has 1 N at 1.69 Å and 2 O at 1.76 Å.", "r²SCAN": -4.89, "HSE06": -4.8, "PBEsol": -4.52}, {"member": "N_O–Si_Al(0)", "note": "The Si has 1 N at 1.72 Å and 5 O at 1.79 to 1.97 Å.", "r²SCAN": -1.14, "HSE06": -1.1, "PBEsol": -1.08}, {"member": "Si_Al(-1)", "note": "The Si has 3 O at 1.72 Å.", "r²SCAN": -3.47, "HSE06": -3.39, "PBEsol": -3.18}, {"member": "Si_Al–H_i(0)", "note": "The Si has 1 H at 1.39 Å and 5 O at 1.75 to 1.95 Å.", "r²SCAN": -1.87, "HSE06": -1.82, "PBEsol": -1.79}, {"member": "Si_Al–O_i(+1)", "note": "The Si has 6 O at 1.65 to 1.89 Å.", "r²SCAN": -0.39, "HSE06": -0.39, "PBEsol": -0.39}, {"member": "Si_Al–O_i(-1)", "note": "The Si has 6 O at 1.70 to 2.00 Å.", "r²SCAN": -0.91, "HSE06": -0.9, "PBEsol": -0.9}, {"member": "Si_Al–O_i(-3)", "note": "The Si has 4 O at 1.72 to 1.89 Å.", "r²SCAN": -4.54, "HSE06": -4.45, "PBEsol": -4.24}, {"member": "Si_Al–Si_Al(-2), its first Si", "note": "The Si has 3 O at 1.89 Å, 1 Si at 2.17 Å and 1 Al at 2.45 Å.", "r²SCAN": -5.35, "HSE06": -5.19, "PBEsol": -4.93}, {"member": "Si_Al–Si_Al(-2), its second Si", "note": "The Si has 3 O at 1.64 Å and 1 Si at 2.17 Å.", "r²SCAN": -3.55, "HSE06": -3.51, "PBEsol": -3.33}, {"member": "Si_Al–Y_Al(+1)", "note": "The Si has 6 O at 1.79 to 1.86 Å.", "r²SCAN": -0.16, "HSE06": -0.15, "PBEsol": -0.15}, {"member": "Si_Al–Y_Al(-1)", "note": "The Si has 3 O at 1.76 Å.", "r²SCAN": -3.9, "HSE06": -3.8, "PBEsol": -3.56}, {"member": "Si_Al–Zn_Al(0)", "note": "The Si has 6 O at 1.82 Å.", "r²SCAN": -0.62, "HSE06": -0.62, "PBEsol": -0.6}, {"member": "Si_Al–Zr_Al(-2)", "note": "The Si has 3 O at 1.93 Å and 1 Al at 2.37 Å.", "r²SCAN": -5.9, "HSE06": -5.74, "PBEsol": -5.42}, {"member": "Si_Al–Zr_Al(0)", "note": "The Si has 3 O at 1.72 Å.", "r²SCAN": -3.02, "HSE06": -2.96, "PBEsol": -2.76}, {"member": "Si_Al–v_Al(-2)", "note": "The Si has 6 O at 1.76 to 1.87 Å.", "r²SCAN": -1.5, "HSE06": -1.5, "PBEsol": -1.46}, {"member": "Si_Al–v_O(+1)", "note": "The Si has 5 O at 1.80 to 2.02 Å.", "r²SCAN": -1.34, "HSE06": -1.25, "PBEsol": -1.16}, {"member": "Si_Al–v_O(-1)", "note": "The Si has 2 O at 1.84 to 1.87 Å and 1 Al at 2.34 Å.", "r²SCAN": -4.62, "HSE06": -4.47, "PBEsol": -4.19}], "agreement": {"margin": 0.1, "all methods": {"on_each_member's_sign": {"agree": 32, "disagree": 0, "too_close_to_tell": 1}, "on_each_pair's_order": {"agree": 506, "disagree": 0, "too_close_to_tell": 22}}, "HSE06 against r²SCAN": {"on_each_member's_sign": {"agree": 32, "disagree": 0, "too_close_to_tell": 1}, "on_each_pair's_order": {"agree": 510, "disagree": 0, "too_close_to_tell": 18}, "mean_difference": 0.06, "mean_absolute_difference_as_percent_of_the_mean_size": 2.4, "mean_absolute_difference_in_changes_between_members_as_percent_of_their_mean_size": 2.7}, "PBEsol against r²SCAN": {"on_each_member's_sign": {"agree": 32, "disagree": 0, "too_close_to_tell": 1}, "on_each_pair's_order": {"agree": 506, "disagree": 0, "too_close_to_tell": 22}, "mean_difference": 0.187, "mean_absolute_difference_as_percent_of_the_mean_size": 7.4, "mean_absolute_difference_in_changes_between_members_as_percent_of_their_mean_size": 8.4}}}]}